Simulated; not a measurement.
{"series": "Pairs of a vacancy of O with a defect on a site of Hf in polar Hf0.5Zr0.5O2 with its cations ordered, at the charge +2", "what_changes": "the partner", "about": "These values are gathered from the members' own records, and the series may have further members that aren't given here. A pair of members is compared in the methods that have both. The methods disagree on it if two put it in opposite orders, each by more than any stated margin, and it's otherwise too close to tell if one is within that margin. Signs are counted likewise. A percentage is null where the mean size is within the margin. Agreement between methods doesn't show that they're right.", "quantities": [{"quantity": "the relaxation volume with the Fermi level tied to the conduction band's edge, in Å³", "methods_and_checks": ["Plane-wave PAW DFT, from supercells' stresses, with each method on its own lattice. Against measurements, and as a share of their mean size, HSE06 missed the volumes of 12 dopants in Si, Ge, GaAs and diamond by 20% on average, the pressure shifts of 16 levels in Si, Ge, GaAs and InP by 19%, and the traceless dipoles of 6 defects in Si and diamond by 26%, with every clear sign right. Most of those levels' shifts are largely the band's own. No other host was checked, and so no oxide or nitride."], "members": [{"member": "Ga on a site of Hf", "HSE06": 1.0, "DD-r²SCAN": 1.4, "r²SCAN": 1.3}, {"member": "Si on a site of Hf", "HSE06": 0.6, "DD-r²SCAN": 1.0, "r²SCAN": 1.2}, {"member": "W on a site of Hf", "HSE06": -1.6, "DD-r²SCAN": -0.9, "r²SCAN": -1.2}], "agreement": {"margin": 0.7, "all methods": {"on_each_member's_sign": {"agree": 2, "disagree": 0, "too_close_to_tell": 1}, "on_each_pair's_order": {"agree": 2, "disagree": 0, "too_close_to_tell": 1}}, "DD-r²SCAN against HSE06": {"on_each_member's_sign": {"agree": 2, "disagree": 0, "too_close_to_tell": 1}, "on_each_pair's_order": {"agree": 2, "disagree": 0, "too_close_to_tell": 1}, "mean_difference": 0.5, "mean_absolute_difference_as_percent_of_the_mean_size": 46.9, "mean_absolute_difference_in_changes_between_members_as_percent_of_their_mean_size": 11.5}, "r²SCAN against HSE06": {"on_each_member's_sign": {"agree": 2, "disagree": 0, "too_close_to_tell": 1}, "on_each_pair's_order": {"agree": 2, "disagree": 0, "too_close_to_tell": 1}, "mean_difference": 0.433, "mean_absolute_difference_as_percent_of_the_mean_size": 40.6, "mean_absolute_difference_in_changes_between_members_as_percent_of_their_mean_size": 11.5}}}]}